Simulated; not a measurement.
{"formula": "Rb6PaO6", "space_group": "R-3", "property": "plasma frequency and Fermi velocity", "method": {"name": "r²SCAN", "program": "The DFT code and BoltzTraP2 26.3.1", "known_error": "In our tests on 28 metals, its plasma frequencies missed the measured ones by 13% in the median and were mostly too high, most of all in the magnets Fe and FeSn, at 1.7 and 2.6 times the measured."}, "notes": ["BoltzTraP2 interpolated the bands from 426 irreducible k-points. The sums over the Fermi surface are at 300 K, without spin–orbit coupling. The plasma frequency is Drude's, unscreened. All electrons are taken to have one mean free path λ, which isn't calculated. Correlations that make electrons heavier are left out.", "In reality an actinide's 5f bands are much changed by spin–orbit coupling and by correlation, which are left out, so these figures are only a rough guide wherever those bands reach the Fermi level.", "These are the figures of the magnetic order that is given, and can change much with that order.", "The remaining notes are on the crystal's structure and ground state.", "Few compounds of Pa have been made, so a missing competing phase is likelier than usual.", "Without a U, r²SCAN can turn an insulating oxide or halide with moments into a metal.", "r²SCAN can give a metal moments that are too large, or that the real one lacks, and can choose the wrong order."], "caution": "The crystal's structure or ground state is in some doubt; see the notes after the results.", "structure": {"cell": {"a": 10.595, "c": 8.873}, "sites": [["Rb", "18f", 0.0459, 0.2553, 0.6651], ["Pa", "3a", 0, 0, 0], ["O", "18f", 0.0357, 0.1842, 0.1403]], "relaxed_in": "r²SCAN", "starting_structure": "a guess, made by putting other elements into another crystal's structure, and relaxing or resizing it with learned potentials"}, "values": {"plasma_frequency_eV": 0.6, "rms_fermi_velocity_1e5_m_per_s": 0.6, "resistivity_times_mean_free_path_1e-16_ohm_m2": 90.4, "lowest_plasma_frequency_eV": 0.56, "highest_plasma_frequency_eV": 0.66, "resistivity_times_mean_free_path_along_best_axis_1e-16_ohm_m2": 76.1, "resistivity_times_mean_free_path_along_worst_axis_1e-16_ohm_m2": 99.8, "spin_polarisation_of_current_percent": -100}, "ground_state": {"method": "r²SCAN", "program": "dft", "energy_above_hull_meV_per_atom": 18, "magnetic_order": "ferromagnetic", "kind_of_order_is_decided_in_this_method": false}, "notes_on_the_results": {"notes": ["The plasma frequency is 0.56 eV in the ab plane and 0.66 along c, with a root mean square of 0.60.", "The resistivity times λ is 99.8 × 10⁻¹⁶ Ω m² in the ab plane and 76.1 along c, with a harmonic mean of 90.4.", "The mean plasma frequency is 0.00 eV for the majority spin and 0.60 eV for the minority spin, which add in squares. In these sums the two spins have 0.00 and 0.84 states per eV and atom. With one relaxation time, the current's spin polarisation is 100%, in favour of the minority spin.", "The remaining notes are on the crystal's structure and ground state.", "The magnetic order is undecided, since a rougher run with opposed spins, which are slight within the atomic spheres, ended near or below parallel spins and wasn't followed up.", "The ground state's Fermi level lies about 0.1 eV below a gap of about 2.4 eV, with 1 hole between them for every 13 atoms.", "Spin–orbit coupling takes the ground state's density of states at the Fermi level from 0.76 to 0.48 per eV per atom. So large a change may come from a sharp peak, and is then unreliable."]}, "run_times": {"this_property": ["r²SCAN single point with band energies, 5 runs (13 atoms, 325 k-points, spin-polarised): from 26 s (bands at 60 k-points) to 67 s (bands at 426 k-points) on 16 vCPUs (Intel Xeon), summing to 4.0 min.", "BoltzTraP2, band interpolation and Boltzmann transport, 3 runs (13 atoms, 10 bands): from 3 s (426 irreducible k-points) to 4 s (138 irreducible k-points) on 4 vCPUs (AMD EPYC), summing to 11 s.", "Together these used 65 vCPU-minutes."]}}